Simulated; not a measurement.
{"material": "P-4m2 AlGaAs₂(100) [zincblende (110)] on P4₂/mnm PbO₂(100)", "family": "junctions of semiconductors and insulators", "design": {"substrate": "PbO2", "film": "AlGaAs2", "fit": 1}, "method": "Our DFT code. r²SCAN+rVV10 with PAW at 480 eV and a dipole correction, on two stoichiometric slabs that meet at one interface, in vacuum. A metal's slab is about 12 Å thick, and another's about 18 to 22 Å, or less in the densest crystals. The learned potential PET-MAD, with D3, thins the strained film, relaxes each slab's far face, and searches the placings of a few stored endings. It moves a magnetic metal, and some other magnets, only as a whole, and those thin as a usual metal does. For up to three pairs of endings, DFT then relaxes up to 6 Å on each side of the interface, with the rest of the film rigid, and the same atoms of each slab alone. The values are those of the pair with the highest work of separation less the cost of its two cuts, which is the potential's less what the bare slabs gain in DFT. Band edges are the unstrained bulk crystals' in HSE06, plus spin–orbit shifts from r²SCAN in VASP where an element is as heavy as Cu (in a magnet, only with Se, Br, Te or I). They are lined up by the atoms' potentials in each slab's middle, and followed to the interface along any field there. Where a metal's carriers enter r²SCAN's own bands, they are read just behind the relaxed atoms. The crystals were relaxed once beforehand in VASP's r²SCAN+rVV10, and PET-MAD ranked their faces.", "check_against_measurements": {"summary": "The valence offsets were compared with published measurements on 103 pairs, whatever face was measured, and the conduction offsets on 40, many of them derived from measured gaps. They were 0.91 and 0.93 eV off (root mean square). Half of the valence offsets were within 0.38 eV, but 19 missed by over 1 eV, and the worst by 3.9 eV. Sorted afterwards, those with a face that is said to be made neutral by a partly filled plane, or with a warning of a field, did no better than predicting no change, and those with a gap of over 6 eV were about 1.2 eV off. The work and the dipole are unchecked. About a fifth of the library was added after this comparison: most of its magnets, ordered alloys and semimetals, every crystal of over 24 atoms, and those with Pr, Nd or a noble gas.", "properties": {"valence offset": {"bar": "missed, with a mean error in a change of 0.92 eV, against a bar of 0.35 and 1.76 for predicting no change", "least_change_taken_as_resolved": "0.95 eV"}, "conduction offset": {"bar": "missed, with a mean error in a change of 0.70 eV, against a bar of 0.35 and 1.42 for predicting no change", "least_change_taken_as_resolved": "0.95 eV"}}}, "no_result": "PbO₂ has no gap in HSE06 with spin–orbit coupling.", "run_times": ["r²SCAN+rVV10 potentials and edges of a bulk crystal in our DFT code, 2 runs (4 to 6 atoms): 7 to 19 s each on 16 vCPUs (Intel Xeon).", "HSE06 band edges of a bulk crystal in our DFT code, 2 runs (4 to 6 atoms): 9 s each on 16 vCPUs (AMD EPYC).", "structure search with the learned potential PET-MAD and D3 (180 atoms): 425 s on 16 vCPUs (AMD EPYC)."]}